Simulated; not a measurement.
{"title": "Ordered monolayers of R–COOH (R = octadecyl) on bare Pt(111)", "method": "Plane-wave PAW DFT in VASP 6.6.1, at 0 K with no vibrations. rev-vdW-DF2 relaxed the structures, and r²SCAN+rVV10, optB88-vdW and BEEF-vdW are single points on those. The three vdW-DFs use VASP's recommended PAW datasets at 500 eV, and r²SCAN+rVV10 harder ones at 600 eV. The single points have real-space projectors, a dipole correction and on a metal a finer mesh of k-points than the relaxations. Smearing is Gaussian, of 0.15 eV on a metal and otherwise 0.03, and energies are extrapolated to none. At each density, rigid molecules with extended chains were packed from random starts, the learned potential PET-MAD-S with D3 relaxed and varied the best of those, and DFT relaxed the lowest few. The free molecule is the lowest of up to four conformers, with its chain extended.", "known_errors": "This kind of calculation missed our marks against measured monolayers, each of which was compared at its measured density, or else at the one with the lowest energy per molecule. For 33 layers the change of work function was off by 0.5 to 0.6 eV (69 to 87%, by the functional), mostly too negative, which is about as poor as guessing one value. Only 8 of those were measured from a clean face, and there rev-vdW-DF2 was off by 0.4 eV (56%). The tilts of 22 were off by 23° (109%), mostly too large. The thicknesses of 13 were off by 18%, and the densities of 18 by 19%, both mostly too small. The energies are unchecked. A second, harder search of 55 random layers found a packing over 0.1 eV lower for 3 of them, by up to 0.3 eV (16%). It moved their changes of work function, which depend strongly on the packing, by about 0.14 eV (12%) on average, and by up to 1.6 eV. Finer k-points moved 16 layers' energies by at most 0.02 eV (0.3% on average). The layer is a perfect crystal with at most three molecules in its cell, on a flat face. So small a cell can space the heads unevenly, which overstates a layer's crowding. A real layer has disordered chains, domains and pinholes, and may rebuild the face, as thiolates do on Cu, Ag and Au by binding adatoms. The search started from the stated form of the head, with acidic protons free to move, so another form may be lower. No barrier to forming the layer, or to its falling apart, was calculated. The energies leave out the entropy that a gas loses on binding, and any solvent, so they don't by themselves say which density forms. ", "face": {"name": "bare Pt(111)", "made": "The slab was cut from the bulk crystal, with 4 atomic layers. The lowest 2 are held at the bulk's places. It keeps the lattice constants of r²SCAN+rVV10, and was relaxed again in each layer's own cell."}, "molecule": {"formula": "C₁₉H₃₈O₂", "smiles": "OC(=O)CCCCCCCCCCCCCCCCCC", "R": "octadecyl"}, "equation": "R–COOH → RCOO* + ½ H₂", "notation": "* marks what is on the face, and a negative energy is downhill from the clean face and the gas. A tilt is from the face's normal, and the thickness runs from the clean face's highest atom to each molecule's highest, both other than H, and is averaged over the cell's molecules. The change of work function is that of the vacuum level over the face, against that under the slab.", "layers": [{"molecules_per_nm²": 5.0, "area_per_molecule_Å²": 20.0, "molecules_in_the_cell": 1, "k_points": "10×10", "energy_of_the_equation_per_molecule_eV": {"rev-vdW-DF2": -1.64, "r²SCAN+rVV10": -1.82, "optB88-vdW": -2.33, "BEEF-vdW": -0.85}, "energy_per_area_in_rev-vdW-DF2_eV_per_nm²": -8.2, "change_of_work_function_eV": {"rev-vdW-DF2": -2.19, "r²SCAN+rVV10": -2.18, "optB88-vdW": -2.11, "BEEF-vdW": -2.0}, "work_function_of_the_clean_slab_eV": {"rev-vdW-DF2": 5.99, "r²SCAN+rVV10": 5.84, "optB88-vdW": 5.99, "BEEF-vdW": 5.92}, "tilt_of_each_tail_degrees": [33], "thickness_Å": 22.2, "gauche_bonds_within_the_cell's_tails": 0, "each_molecule's_bonds_to_the_face_Å": ["O–Pt 2.11, O–Pt 2.13"], "packings_relaxed_with_the_potential": 61, "DFT's_other_packings_above_it_eV_per_molecule": [0.0, 0.03]}, {"molecules_per_nm²": 4.28, "area_per_molecule_Å²": 23.4, "molecules_in_the_cell": 2, "k_points": "4×9", "energy_of_the_equation_per_molecule_eV": {"rev-vdW-DF2": -1.72, "r²SCAN+rVV10": -1.9, "optB88-vdW": -2.4, "BEEF-vdW": -1.06}, "energy_per_area_in_rev-vdW-DF2_eV_per_nm²": -7.4, "change_of_work_function_eV": {"rev-vdW-DF2": -2.02, "r²SCAN+rVV10": -2.01, "optB88-vdW": -1.94, "BEEF-vdW": -1.83}, "work_function_of_the_clean_slab_eV": {"rev-vdW-DF2": 5.98, "r²SCAN+rVV10": 5.84, "optB88-vdW": 5.98, "BEEF-vdW": 5.92}, "tilt_of_each_tail_degrees": [43, 42], "thickness_Å": 19.7, "gauche_bonds_within_the_cell's_tails": 0, "each_molecule's_bonds_to_the_face_Å": ["O–Pt 2.11, O–Pt 2.13", "O–Pt 2.11, O–Pt 2.13"], "packings_relaxed_with_the_potential": 80, "DFT's_other_packings_above_it_eV_per_molecule": [0.01, 0.08]}, {"molecules_per_nm²": 3.75, "area_per_molecule_Å²": 26.7, "molecules_in_the_cell": 1, "k_points": "8×9", "energy_of_the_equation_per_molecule_eV": {"rev-vdW-DF2": -1.66, "r²SCAN+rVV10": -1.81, "optB88-vdW": -2.32, "BEEF-vdW": -1.0}, "energy_per_area_in_rev-vdW-DF2_eV_per_nm²": -6.2, "change_of_work_function_eV": {"rev-vdW-DF2": -1.83, "r²SCAN+rVV10": -1.82, "optB88-vdW": -1.77, "BEEF-vdW": -1.66}, "work_function_of_the_clean_slab_eV": {"rev-vdW-DF2": 5.99, "r²SCAN+rVV10": 5.84, "optB88-vdW": 6.0, "BEEF-vdW": 5.93}, "tilt_of_each_tail_degrees": [50], "thickness_Å": 17.7, "gauche_bonds_within_the_cell's_tails": 0, "each_molecule's_bonds_to_the_face_Å": ["O–Pt 2.11, O–Pt 2.14"], "packings_relaxed_with_the_potential": 80, "DFT's_other_packings_above_it_eV_per_molecule": [0.01, 0.02]}], "between_the_densities": {"molecules_per_nm²_with_the_lowest_energy_per_molecule": {"rev-vdW-DF2": 4.28, "r²SCAN+rVV10": 4.28, "optB88-vdW": 4.28, "BEEF-vdW": 4.28}, "one_density_is_within_0.05_eV_of_the_lowest_in_every_method": true, "energy_of_each_added_molecule_eV": {"from 3.75 to 4.28 per nm²": {"rev-vdW-DF2": -2.2, "r²SCAN+rVV10": -2.5, "optB88-vdW": -3.0, "BEEF-vdW": -1.5}, "from 4.28 to 5.00 per nm²": {"rev-vdW-DF2": -1.1, "r²SCAN+rVV10": -1.4, "optB88-vdW": -1.9, "BEEF-vdW": 0.4}}, "note": "An added molecule's energy is a small difference between two layers, which magnifies their errors several times."}, "structure_of_one_layer": {"molecules_per_nm²": 5.0, "cell_Å": [[-4.163, 2.404, 0.0], [0.0, -4.807, 0.0], [0.0, 0.0, 54.0]], "atoms_Å": ["Pt -1.39 -0.80 1.00 held", "Pt 0.00 -1.60 3.27 held", "Pt -2.77 -0.04 5.56", "Pt -1.31 -0.87 7.88", "Pt -2.78 1.60 1.00 held", "Pt -1.39 0.80 3.27 held", "Pt -4.15 2.39 5.52", "Pt -2.72 -3.26 7.78", "Pt 0.00 -3.21 1.00 held", "Pt -2.78 -1.60 3.27 held", "Pt -1.35 -2.40 5.57", "Pt -4.09 -0.87 7.89", "O -0.13 -3.43 10.00", "C -0.81 -4.37 10.54", "O -1.29 -5.40 9.97", "C -1.14 -4.19 12.01", "C -1.41 -5.49 12.76", "C -1.91 -5.26 14.18", "C -2.20 -6.55 14.93", "C -2.77 -6.33 16.34", "C -3.08 -7.63 17.08", "C -3.66 -7.41 18.47", "C -3.97 -8.71 19.21", "C -4.56 -8.49 20.61", "C -4.87 -9.79 21.35", "C -5.46 -9.56 22.74", "C -5.77 -10.86 23.48", "C -6.36 -10.63 24.87", "C -6.69 -11.92 25.63", "C -7.28 -11.66 27.01", "C -7.60 -12.93 27.80", "C -8.18 -12.64 29.19", "C -8.46 -13.89 30.01", "H -2.04 -3.55 12.02", "H -0.34 -3.60 12.48", "H -0.49 -6.10 12.78", "H -2.15 -6.08 12.18", "H -2.84 -4.65 14.14", "H -1.18 -4.66 14.75", "H -2.92 -7.16 14.34", "H -1.28 -7.16 15.00", "H -3.69 -5.72 16.27", "H -2.05 -5.73 16.93", "H -2.15 -8.24 17.16", "H -3.78 -8.23 16.48", "H -2.95 -6.80 19.08", "H -4.58 -6.80 18.39", "H -4.67 -9.31 18.61", "H -3.05 -9.31 19.29", "H -3.86 -7.88 21.21", "H -5.48 -7.88 20.53", "H -3.95 -10.39 21.43", "H -5.57 -10.39 20.74", "H -4.76 -8.96 23.34", "H -6.38 -8.96 22.65", "H -4.85 -11.46 23.57", "H -6.47 -11.47 22.88", "H -5.66 -10.02 25.48", "H -7.28 -10.02 24.78", "H -5.77 -12.52 25.73", "H -7.39 -12.53 25.03", "H -6.58 -11.03 27.60", "H -8.21 -11.06 26.91", "H -8.30 -13.56 27.23", "H -6.67 -13.53 27.91", "H -7.49 -11.97 29.74", "H -9.12 -12.06 29.07", "H -8.90 -13.63 30.99", "H -7.53 -14.45 30.20", "H -9.16 -14.56 29.49"]}, "run_times": ["rev-vdW-DF2 relaxation of a molecule in VASP, with the learned potential PET-MAD-S choosing the steps, 2 runs (59 atoms): 527 to 528 s each on 32 vCPUs (AMD EPYC).", "single points of a molecule in VASP, in rev-vdW-DF2, optB88-vdW, BEEF-vdW (59 atoms): 360 s on 32 vCPUs (Intel Xeon).", "single points of a molecule in VASP, in r²SCAN+rVV10 (59 atoms): 431 s on 32 vCPUs (AMD EPYC).", "rev-vdW-DF2 relaxation of a molecule in VASP, with the learned potential PET-MAD-S choosing the steps (2 atoms): 160 s on 8 vCPUs (AMD EPYC).", "single points of a molecule in VASP, in rev-vdW-DF2, optB88-vdW, BEEF-vdW (2 atoms): 206 s on 8 vCPUs (AMD EPYC).", "single points of a molecule in VASP, in r²SCAN+rVV10 (2 atoms): 183 s on 8 vCPUs (AMD EPYC).", "search over packings with the learned potential PET-MAD-S and D3, 2 runs (70 to 74 atoms): 364 to 442 s each on 16 vCPUs (AMD EPYC).", "rev-vdW-DF2 relaxation in VASP, with the learned potential PET-MAD-S choosing the steps, 9 runs (70 to 144 atoms): 1,901 to 6,987 s each on 32 vCPUs (AMD EPYC, Intel Xeon).", "rev-vdW-DF2 relaxation in VASP, with the learned potential PET-MAD-S choosing the steps, 8 runs (12 to 28 atoms): 475 to 2,173 s each on 16 vCPUs (AMD EPYC).", "single points in VASP, in rev-vdW-DF2, optB88-vdW, BEEF-vdW, 5 runs (70 to 144 atoms): 2,104 to 7,703 s each on 32 vCPUs (AMD EPYC, Intel Xeon).", "single points in VASP, in r²SCAN+rVV10, 6 runs (12 to 144 atoms): 2,600 to 12,785 s each on 32 vCPUs (AMD EPYC, Intel Xeon).", "single points in VASP, in rev-vdW-DF2, with spin, 3 runs (70 to 144 atoms): 1,022 to 2,513 s each on 32 vCPUs (AMD EPYC, Intel Xeon).", "single points in VASP, in rev-vdW-DF2, optB88-vdW, BEEF-vdW, 5 runs (12 to 28 atoms): 1,770 to 12,129 s each on 16 vCPUs (AMD EPYC, Intel Xeon).", "search over packings with the learned potential PET-MAD-S and D3 (144 atoms): 732 s on 32 vCPUs (Intel Xeon)."]}